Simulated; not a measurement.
{"formula": "YNiRhGa2", "space_group": "P4/nmm", "property": "Bader charges", "method": {"name": "r²SCAN, with Bader's analysis of the density", "program": "our DFT code", "known_error": "In our tests on over 100 crystals, our DFT code's and VASP's mean charges of an element differed by 0.01 e in the median, and by about 0.3 e at most, in perchlorates, where our DFT code's match a calculation with all the electrons."}, "notes": ["Sites are numbered by element in the order of the structure's list, and are given only where an element's atoms differ by 0.05 e or more.", "A Bader charge is not an oxidation state: in a salt it's usually smaller, and in an alloy it also counts how the atoms share the space.", "Our own script averages the atoms' charges, and gives any maximum of the density on a bond between two like atoms of a non-metal or metalloid to those atoms.", "Electrons between the atoms, as in an electride, count as an atom's unless the density has a maximum there."], "structure": {"origin_choice": 2, "cell": {"a": 4.205, "c": 9.47}, "sites": [["Y", "2c", 0.25, 0.25, 0.245], ["Ni", "2c", 0.25, 0.25, 0.6193], ["Rh", "2a", 0.75, 0.25, 0], ["Ga", "2b", 0.75, 0.25, 0.5], ["Ga", "2c", 0.25, 0.25, 0.8639]], "relaxed_in": "r²SCAN", "starting_structure": "a guess, made by putting other elements into another crystal's structure, and relaxing or resizing it with learned potentials"}, "values": {"mean_charges_e": {"Y": 1.79, "Ni": -0.82, "Rh": -0.93, "Ga": -0.02}, "charges_of_unlike_sites_e": {"Ga1": -0.11, "Ga2": 0.07}, "mean_basin_volumes_Å3": {"Y": 15.4, "Ni": 17.0, "Rh": 19.7, "Ga": 15.8}}, "ground_state": {"method": "r²SCAN", "program": "our DFT code", "energy_above_hull_meV_per_atom": 2, "magnetic_order": "none"}, "run_times": {"this_property": ["Our DFT code, r²SCAN single point with Bader charges (10 atoms, 576 k-points): 37 s on 4 vCPUs (AMD EPYC)."]}}